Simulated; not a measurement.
{"material": "Cmcm TiSi₂(021) on Fd-3m Si(110)", "family": "metals on semiconductors and insulators", "design": {"substrate": "Si", "film": "TiSi2 Cmcm", "fit": 1}, "method": "One abrupt interface between two stoichiometric slabs in vacuum, at 0 K, with the film strained to the substrate. Indices are on the axes of each space group's standard setting. Each crystal was relaxed beforehand in r²SCAN+rVV10 in VASP. The learned potential PET-MAD ranked its faces and endings, and with D3 chose the arrangement, and but for magnetic metals and some other magnets set the film's thinning and inner displacements and each slab's far face, which DFT holds as they are. r²SCAN+rVV10 in our DFT code (PAW, 480 eV, dipole correction) relaxed up to 6 Å on each side of the interface, and the same atoms of each slab alone, for up to three pairs of endings. The values are those of the pair with the highest work of separation less the cost of its two cuts, which is the potential's less what the bare slabs gain in DFT. Band edges are those of the unstrained bulk crystals in HSE06, plus any spin–orbit shift from r²SCAN in VASP, lined up by the atoms' potentials in each slab's middle, and followed to the interface along any field there.", "check_against_measurements": {"summary": "The barriers were compared with published measurements on 249 pairs, whatever face was measured and with a pair's two barriers related by its measured gap, and were 0.45 eV off for electrons and 0.53 for holes (root mean square), with the largest misses on wide gaps. Their differences between two substrates under one metal beat predicting none, though for electrons only narrowly without the gaps of over 5 eV, but those between two metals on one substrate didn't: they were 0.44 eV off against 0.38, though 70% of those measured at 0.2 eV or more had the right sign. The works were compared with those of 62 pairs, mostly from liquid drops on ceramics or glass and then raised by 28% (the median by which the solid metals' calculated surface energies exceed their liquids' measured surface tensions), and were 0.76 J/m² too high on average, most of all on nitrides, SiC and diamond, and their differences were worse than predicting none (1.04 against 0.54 J/m²). The dipole is unchecked. Where two metals' barriers were calculated to differ by 0.65 eV or more, the measured difference was typically a third of that, so a ranking of metals is the calculation's, and may not hold in real contacts. The 25 electron barriers that were calculated at 0.6 eV or less, with 1.5 eV or more for holes, were 0.5 eV too low on average. About a fifth of the library was added after this comparison: most of its magnets, ordered alloys and semimetals, every crystal of over 24 atoms, and those with Pr, Nd or a noble gas. Eleven electron barriers with those metals, seven of them Cr's, were then 0.77 eV off, or 0.43 without Cr on BN, which was 2.2 eV too low. Three more were stopped unfinished.", "properties": {"electron barrier": {"bar": "missed, with an error in a change of substrate of 0.63 eV, against a bar of 0.40 and 1.31 for predicting no change", "least_change_taken_as_resolved": "0.65 eV"}, "hole barrier": {"bar": "missed, with an error in a change of substrate of 0.80 eV, against a bar of 0.40 and 1.71 for predicting no change", "least_change_taken_as_resolved": "0.8 eV"}}, "failed": {"a barrier's change between two metals on one substrate": "an error of 0.44 eV, against a bar of 0.40 and 0.38 for predicting no change", "work of separation": "an error in a change of 1.04 J/m², against a bar of 0.45 and 0.54 for predicting no change"}}, "known_limit": "Against measurements of liquid metals on crystals with a gap, this method's works of separation did worse than predicting no change. They are those of ideal, clean faces, and can be many times the measured ones, above all on diamond, SiC and nitrides. Our DFT code often warns that a k-mesh, which is shifted off Γ, lacks the crystal's symmetry. For 107 bulk crystals with that warning, the HSE06 gaps were within 0.1 eV of VASP's. Its effect on the slabs is untested.", "warnings": ["Nothing tests how far the two crystals would react in time, or whether this interface could be grown. Other faces, endings or oxygen contents can give very different values."], "caution": "Some of these results are doubtful; see the notes after them.", "substrate": {"formula": "Si", "space_group": "Fd-3m", "lattice_lengths_A": [5.431, 5.431, 5.431], "face": "(110)", "cells_in_the_ending": 1, "outer_planes_before_relaxing": "Si₂, Si₂ at 1.9 Å", "hse06_gap_eV": 1.12, "r2scan_rvv10_gap_without_spin_orbit_coupling_eV": 0.72, "spin_orbit_coupling_included": false, "bare_ionisation_energy_eV": 5.53, "bare_electron_affinity_eV": 4.42}, "film": {"formula": "TiSi2", "space_group": "Cmcm", "lattice_lengths_A": [3.522, 13.501, 3.563], "face": "(021)", "cells_in_the_ending": 1, "outer_planes_before_relaxing": "Si, Si at 0.4 Å, Ti₂ at 1.2 Å, Si at 1.9 Å", "on_the_relaxed_bare_face": "each element's outermost atom lies at a depth of 0.0 Å for Si and 1.0 Å for Ti", "note": "The lattice lengths are the unstrained crystal's, and the bare levels the strained film's.", "bare_work_function_eV": 4.94}, "fit": "3 cells of TiSi₂(021) on 4 of Si(110), with [3-12] along [1-1-1], in 83.4 Å² and 176 atoms; the film is strained by +2.8% and +0.6% in the plane and −0.8% along its normal", "values": {"electron_barrier_eV": 0.41, "hole_barrier_eV": 0.71, "work_of_separation_J_per_m2": 2.23, "shortest_distance_across_A": 2.29, "interface_dipole_eV": 0.12}, "standard_errors": {}, "definitions": {"electron_barrier_eV": "The substrate's conduction edge less the Fermi level.", "hole_barrier_eV": "The Fermi level less the substrate's valence edge.", "work_of_separation_J_per_m2": "The energy to part the interface into two relaxed slabs, with the film still strained.", "shortest_distance_across_A": "The shortest distance between an atom of the substrate and one of the film.", "interface_dipole_eV": "How far joining raises the film's levels against the substrate's, from where a common vacuum level puts them."}, "search": ["the learned potential PET-MAD, with D3's dispersion, relaxed 32 placings, and has a work of separation of 2.46 J/m² for this one", "Si ends, before relaxing and in one cell of its face, in Si₂, Si₂ at 1.9 Å", "TiSi₂ ends, before relaxing and in one cell of its face, in Si, Si at 0.4 Å, Ti₂ at 1.2 Å, Si at 1.9 Å", "the far face of Si, away from the interface, is capped with hydrogen, which the count of atoms includes"], "other_endings": [], "bonding": "shortest distance across 2.29 Å (Si–Si, the film's atom first); contacts within 1.17 times their covalent radii and 0.7 Å of both atoms' shortest: Si–Si 9.6 per nm² at 2.29–2.45 Å, Ti–Si 7.2 per nm² at 2.56–3.02 Å", "structure": {"cell_A": [[7.681, 5.431, 0.0], [-7.681, 5.431, 0.0], [0.0, 0.0, 50.4]], "symbols": "Si Si Si Si Si Si Si Si Si Si Si Si Si Si Si Si Si Si Si Si Si Si Si Si H H Si Si Si Si Si Si Si Si Si Si Si Si Si Si Si Si Si Si Si Si Si Si Si Si H H Si Si Si Si Si Si Si Si Si Si Si Si Si Si Si Si Si Si Si Si Si Si Si Si H H Si Si Si Si Si Si Si Si Si Si Si Si Si Si Si Si Si Si Si Si Si Si Si Si H H Si Si Ti Ti Si Si Si Si Ti Ti Si Si Si Si Ti Ti Si Si Si Si Ti Ti Si Si Si Si Ti Ti Si Si Si Si Ti Ti Si Si Si Si Ti Ti Si Si Si Si Ti Ti Si Si Si Si Ti Ti Si Si Si Si Ti Ti Si Si Si Si Ti Ti Si Si Si Si Ti Ti Si Si", "substrate_atoms": 104, "positions_from_the_learned_potential_A": [[-3.83, 6.79, 8.76], [-1.91, 5.45, 8.76], [-1.91, 9.51, 10.66], [3.85, 2.72, 10.66], [-3.84, 6.79, 12.57], [-1.92, 5.44, 12.57], [-1.92, 9.5, 14.49], [-3.84, 8.15, 14.49], [-3.84, 6.79, 16.41], [-1.92, 5.43, 16.41], [5.76, 4.07, 18.33], [3.84, 2.72, 18.33], [-3.84, 6.79, 20.25], [-1.92, 5.43, 20.25], [-1.92, 9.5, 22.17], [-3.84, 8.15, 22.17], [-3.84, 6.79, 24.09], [-1.92, 5.43, 24.09], [-1.93, 9.47, 25.96], [-3.84, 8.12, 26.05], [-3.78, 6.8, 28.02], [-1.91, 5.37, 28.05], [5.77, 4.39, 29.79], [-3.26, 7.93, 30.06], [-3.83, 7.65, 7.54], [-1.91, 4.58, 7.54], [0.01, 1.35, 8.76], [-5.75, 5.45, 8.76], [1.93, 4.08, 10.66], [0.01, 2.72, 10.66], [0.0, 1.36, 12.57], [-5.76, 5.44, 12.57], [1.92, 4.07, 14.49], [-0.0, 2.72, 14.49], [-0.0, 1.36, 16.41], [-5.76, 5.43, 16.41], [1.92, 4.07, 18.33], [-0.0, 2.72, 18.33], [0.0, 1.36, 20.25], [-5.76, 5.43, 20.25], [1.92, 4.07, 22.17], [0.0, 2.72, 22.17], [0.0, 1.36, 24.09], [-5.76, 5.43, 24.09], [1.91, 4.07, 26.03], [-0.01, 2.74, 25.98], [0.03, 1.32, 27.83], [-5.73, 5.47, 27.85], [1.15, 4.51, 29.98], [0.1, 2.38, 29.88], [0.01, 2.22, 7.54], [-5.75, 4.58, 7.54], [0.01, 6.79, 8.76], [1.93, 5.45, 8.76], [-5.75, 4.08, 10.66], [0.01, 8.15, 10.66], [0.0, 6.79, 12.57], [1.92, 5.44, 12.57], [1.92, 9.5, 14.49], [-0.0, 8.15, 14.49], [0.0, 6.79, 16.41], [1.92, 5.43, 16.41], [-5.76, 4.07, 18.33], [-0.0, 8.15, 18.33], [0.0, 6.79, 20.25], [1.92, 5.43, 20.25], [1.92, 9.5, 22.17], [0.0, 8.15, 22.17], [0.0, 6.79, 24.09], [1.92, 5.43, 24.09], [1.92, 9.5, 25.98], [-0.01, 8.14, 26.01], [-0.03, 6.83, 27.96], [1.85, 5.44, 27.94], [1.95, 9.43, 29.65], [-0.11, 8.31, 29.83], [0.01, 7.65, 7.54], [1.93, 4.58, 7.54], [3.85, 6.79, 8.76], [5.77, 5.45, 8.76], [-1.91, 4.08, 10.66], [-3.83, 2.72, 10.66], [3.84, 6.79, 12.57], [5.76, 5.44, 12.57], [-1.92, 4.07, 14.49], [3.84, 8.15, 14.49], [3.84, 6.79, 16.41], [5.76, 5.43, 16.41], [-1.92, 4.07, 18.33], [-3.84, 2.72, 18.33], [3.84, 6.79, 20.25], [5.76, 5.43, 20.25], [-1.92, 4.07, 22.17], [-3.84, 2.72, 22.17], [3.84, 6.79, 24.09], [5.76, 5.43, 24.09], [-1.92, 4.1, 26.04], [-3.84, 2.74, 25.97], [3.81, 6.7, 27.77], [5.76, 5.48, 27.78], [-1.93, 3.72, 29.81], [3.75, 7.99, 29.67], [3.85, 7.65, 7.54], [5.77, 4.58, 7.54], [-2.27, 3.42, 42.86], [1.27, 3.42, 42.46], [-3.86, 5.23, 41.82], [-0.62, 5.23, 41.59], [2.0, 5.23, 41.0], [-2.47, 3.42, 40.56], [-0.22, 3.42, 39.79], [-4.82, 5.24, 39.37], [-2.24, 5.23, 38.72], [1.09, 5.23, 38.45], [-4.03, 3.43, 37.84], [-0.89, 3.43, 37.47], [1.36, 3.42, 36.65], [-3.21, 5.23, 36.29], [-0.6, 5.24, 35.65], [2.7, 5.24, 35.38], [-2.4, 3.43, 34.75], [0.74, 3.42, 34.36], [-4.77, 5.2, 33.54], [-1.62, 5.28, 33.24], [1.04, 5.23, 32.54], [-3.37, 3.49, 32.3], [-0.8, 3.52, 31.85], [2.59, 3.28, 31.28], [5.41, 5.24, 42.86], [-6.41, 5.24, 42.46], [3.82, 7.04, 41.82], [-0.62, 1.61, 41.59], [2.0, 1.61, 41.0], [5.21, 5.23, 40.56], [-0.22, 10.67, 39.79], [2.86, 7.05, 39.37], [-2.24, 1.61, 38.72], [1.09, 1.61, 38.45], [3.65, 5.24, 37.84], [6.79, 5.24, 37.47], [-6.32, 5.23, 36.65], [4.48, 7.04, 36.29], [-0.63, 1.62, 35.63], [-4.99, 7.04, 35.37], [5.28, 5.22, 34.76], [-6.99, 5.22, 34.34], [3.06, 7.05, 33.57], [-1.65, 1.6, 33.15], [0.95, 1.62, 32.51], [4.34, 5.16, 32.36], [6.9, 5.24, 31.72], [-5.03, 5.49, 31.24], [-2.27, 7.05, 42.86], [1.27, 7.05, 42.46], [3.82, 3.42, 41.82], [-0.62, 8.85, 41.59], [2.0, 8.86, 41.0], [-2.47, 7.04, 40.56], [-0.22, 7.04, 39.79], [2.86, 3.43, 39.37], [-2.24, 8.85, 38.72], [1.09, 8.85, 38.45], [-4.03, 7.05, 37.84], [-0.89, 7.05, 37.47], [1.36, 7.04, 36.65], [4.47, 3.43, 36.3], [-0.61, 8.85, 35.66], [2.7, 8.85, 35.38], [-2.39, 7.06, 34.8], [0.76, 7.05, 34.34], [3.0, 3.43, 33.59], [-1.54, 8.83, 33.18], [1.04, 8.84, 32.5], [-3.38, 7.02, 32.41], [-0.79, 7.02, 31.69], [2.57, 6.88, 31.31]], "relaxed_positions_A": [[-3.83, 6.79, 8.76], [-1.91, 5.45, 8.76], [-1.91, 9.51, 10.66], [3.85, 2.72, 10.66], [-3.84, 6.79, 12.57], [-1.92, 5.44, 12.57], [-1.92, 9.5, 14.49], [-3.84, 8.15, 14.49], [-3.84, 6.79, 16.41], [-1.92, 5.43, 16.41], [5.76, 4.07, 18.33], [3.84, 2.72, 18.33], [-3.84, 6.79, 20.25], [-1.92, 5.43, 20.25], [-1.92, 9.5, 22.17], [-3.84, 8.15, 22.17], [-3.84, 6.79, 24.09], [-1.92, 5.43, 24.09], [-1.93, 9.47, 25.97], [-3.84, 8.12, 26.04], [-3.81, 6.8, 28.02], [-1.92, 5.36, 28.07], [5.77, 4.35, 29.81], [-3.33, 7.95, 30.06], [-3.83, 7.65, 7.54], [-1.91, 4.58, 7.54], [0.01, 1.35, 8.76], [-5.75, 5.45, 8.76], [1.93, 4.08, 10.66], [0.01, 2.72, 10.66], [0.0, 1.36, 12.57], [-5.76, 5.44, 12.57], [1.92, 4.07, 14.49], [0.0, 2.72, 14.49], [0.0, 1.36, 16.41], [-5.76, 5.43, 16.41], [1.92, 4.07, 18.33], [0.0, 2.72, 18.33], [0.0, 1.36, 20.25], [-5.76, 5.43, 20.25], [1.92, 4.07, 22.17], [0.0, 2.72, 22.17], [0.0, 1.36, 24.09], [-5.76, 5.43, 24.09], [1.91, 4.06, 26.02], [-0.02, 2.75, 25.98], [0.0, 1.36, 27.84], [-5.77, 5.49, 27.8], [1.23, 4.55, 29.99], [0.14, 2.45, 29.88], [0.01, 2.22, 7.54], [-5.75, 4.58, 7.54], [0.01, 6.79, 8.76], [1.93, 5.45, 8.76], [-5.75, 4.08, 10.66], [0.01, 8.15, 10.66], [0.0, 6.79, 12.57], [1.92, 5.44, 12.57], [1.92, 9.5, 14.49], [0.0, 8.15, 14.49], [0.0, 6.79, 16.41], [1.92, 5.43, 16.41], [-5.76, 4.07, 18.33], [0.0, 8.15, 18.33], [0.0, 6.79, 20.25], [1.92, 5.43, 20.25], [1.92, 9.5, 22.17], [0.0, 8.15, 22.17], [0.0, 6.79, 24.09], [1.92, 5.43, 24.09], [1.91, 9.49, 25.96], [-0.02, 8.14, 26.01], [-0.03, 6.81, 27.96], [1.88, 5.44, 27.93], [1.92, 9.48, 29.61], [-0.09, 8.3, 29.83], [0.01, 7.65, 7.54], [1.93, 4.58, 7.54], [3.85, 6.79, 8.76], [5.77, 5.45, 8.76], [-1.91, 4.08, 10.66], [-3.83, 2.72, 10.66], [3.84, 6.79, 12.57], [5.76, 5.44, 12.57], [-1.92, 4.07, 14.49], [3.84, 8.15, 14.49], [3.84, 6.79, 16.41], [5.76, 5.43, 16.41], [-1.92, 4.07, 18.33], [-3.84, 2.72, 18.33], [3.84, 6.79, 20.25], [5.76, 5.43, 20.25], [-1.92, 4.07, 22.17], [-3.84, 2.72, 22.17], [3.84, 6.79, 24.09], [5.76, 5.43, 24.09], [-1.93, 4.11, 26.05], [-3.84, 2.74, 25.97], [3.82, 6.72, 27.79], [5.77, 5.47, 27.8], [-1.94, 3.72, 29.87], [3.7, 8.02, 29.68], [3.85, 7.65, 7.54], [5.77, 4.58, 7.54], [-2.29, 3.42, 42.95], [1.25, 3.42, 42.56], [-3.88, 5.23, 41.91], [-0.64, 5.23, 41.69], [1.97, 5.23, 41.09], [-2.49, 3.42, 40.65], [-0.24, 3.42, 39.88], [-4.84, 5.23, 39.47], [-2.26, 5.23, 38.81], [1.06, 5.23, 38.55], [-4.05, 3.42, 37.94], [-0.91, 3.42, 37.57], [1.34, 3.41, 36.74], [-3.21, 5.23, 36.36], [-0.58, 5.23, 35.73], [2.7, 5.23, 35.44], [-2.38, 3.41, 34.82], [0.75, 3.4, 34.42], [-4.77, 5.21, 33.59], [-1.57, 5.28, 33.29], [1.07, 5.21, 32.58], [-3.33, 3.49, 32.38], [-0.77, 3.49, 31.91], [2.59, 3.29, 31.34], [5.39, 5.23, 42.95], [-6.43, 5.23, 42.56], [3.8, 7.04, 41.91], [-0.64, 1.61, 41.69], [1.97, 1.61, 41.09], [5.19, 5.23, 40.65], [-0.24, 10.66, 39.88], [2.84, 7.04, 39.47], [-2.26, 1.61, 38.81], [1.06, 1.6, 38.55], [3.63, 5.23, 37.94], [6.77, 5.23, 37.57], [-6.34, 5.22, 36.74], [4.47, 7.04, 36.36], [-0.61, 1.61, 35.72], [-5.0, 7.03, 35.44], [5.3, 5.22, 34.83], [-6.97, 5.22, 34.42], [3.06, 7.05, 33.63], [-1.63, 1.59, 33.17], [0.97, 1.61, 32.54], [4.36, 5.16, 32.47], [6.9, 5.23, 31.74], [-4.98, 5.42, 31.28], [-2.29, 7.04, 42.95], [1.25, 7.04, 42.56], [3.8, 3.42, 41.91], [-0.64, 8.85, 41.69], [1.97, 8.85, 41.09], [-2.49, 7.04, 40.65], [-0.24, 7.04, 39.88], [2.84, 3.42, 39.47], [-2.26, 8.85, 38.81], [1.06, 8.85, 38.55], [-4.05, 7.04, 37.94], [-0.91, 7.04, 37.57], [1.34, 7.03, 36.74], [4.46, 3.43, 36.36], [-0.6, 8.84, 35.73], [2.7, 8.85, 35.44], [-2.38, 7.06, 34.85], [0.77, 7.05, 34.41], [3.01, 3.41, 33.65], [-1.52, 8.82, 33.2], [1.08, 8.85, 32.56], [-3.34, 7.01, 32.44], [-0.76, 7.0, 31.7], [2.6, 6.88, 31.35]], "largest_force_eV_per_A": 0.043}, "notes_on_the_results": {"warnings": ["Alone, the slab of Si has states deep in its gap, as a face that isn't fully reconstructed does. Its bare levels, the dipole and the work may therefore be far from a real surface's, and so may the line-up where the crystals hardly bond."]}, "run_times": ["structure search with the learned potential PET-MAD and D3 (176 atoms): 361 s on 16 vCPUs (Intel Xeon).", "r²SCAN+rVV10 potentials and edges of a bulk crystal in our DFT code (2 atoms): 5 s on 16 vCPUs (Intel Xeon).", "HSE06 band edges of a bulk crystal in our DFT code (2 atoms): 6 s on 16 vCPUs (Intel Xeon).", "r²SCAN+rVV10 relaxation of a slab in our DFT code, 3 runs (72 to 176 atoms): 67 to 242 s each on 16 vCPUs (AMD EPYC, Intel Xeon).", "r²SCAN+rVV10 single point of a slab in our DFT code, 3 runs (72 to 176 atoms): 60 to 288 s each on 16 vCPUs (AMD EPYC)."]}